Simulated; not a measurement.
{"property": "local vibrational modes of a defect", "host": "β-Si₃N₄", "formula": "Si3N4", "defect": "Mg on a site of Si", "symbol": "Mg_Si", "charge": "0", "space_group_of_the_host": "P6_3/m", "series": ["Local modes of an atom on a site of Si in β-Si₃N₄", "Local modes of Mg_Si in β-Si₃N₄, by charge", "Local modes of Mg_Si(0) across hosts"], "method": "Every value is calculated by DFT, and not measured, in the plane-wave PAW program VASP 6.6.1, and is in the meta-GGA r²SCAN unless it's under another method's name. The cell has 84 sites, on the lattice of r²SCAN in our DFT code, with one mean-value k-point, a cutoff of 500 eV and the PAW files Mg, N_GW_new and Si. Each run began with a rough one in PBEsol. The form and spin that it starts from were the lowest at this charge in HSE06, in a search of many sites, shapes and spins in our DFT code, on an earlier build, in which this charge is stable for some Fermi levels. That leaves out states whose carrier spreads into the host's bands. Such a search misses a lower form in about 4% of cases. r²SCAN relaxed that start, and moved the light atom (Mg#1) by ±0.02 Å along three axes. The other force constants began as the perfect supercell's in r²SCAN, with guessed springs for new bonds. Those that a local mode needs were then calculated, by further moves along it, until at least 95% of it lay along calculated moves. That analysis is by our own code. To compare methods, the screened hybrid HSE06 and the GGAs PBEsol and RPBE were each set to relax the defect in that cell, and to move it there along the highest of those modes, up to three (only the highest of a degenerate set), allowing for a small change in their shape. As a check, r²SCAN did the same in a larger cell, of 168 sites. All keep that one lattice. Each method's own would change its values. There is no dispersion term, spin–orbit coupling, temperature or zero-point expansion of the lattice.", "lab_check": "For modes of heavier atoms, r²SCAN passed a check against 45 measured lines in semiconductors, with none in an oxide. It found no mode for one. Its harmonic values of the rest were 2.0% off on average and 9% at worst, and its changes between defects in one host were 8% off, with the right sign in 269 of the 270 that were over 3%. HSE06 was about 2% off, and PBEsol and RPBE 3 to 4% too low. Over both H and heavier atoms, 45 isotope shifts were 4.6% off. Most of the measured lines were read in abstracts, reviews and tables, and no mode in a gap of the host's bands was among them.", "known_error": "In 95 defects in oxides, nitrides and other crystals with wide gaps, a cell of about twice this size changed local modes by 0.5% on average and 2.6% at most, but for one that relaxed otherwise. A 2×2×2 k-mesh changed those of about 120 defects by 0.2% on average and 3% at most. Harder PAW files at 950 eV changed 115 defects' modes by 0.5% on average and 7% at most. Moving every atom changed three defects' by at most 0.2%. A mode near a band's edge can count as local in one cell and not in another, and one can be missed if it's weakly localised, above all in a gap, or if it lies mostly on a displaced neighbour. Under 1,000 cm⁻¹ HSE06's values, which come from its forces, are now and then rough. ", "definitions": "A local mode here lies outside the perfect crystal's phonon bands (over 1% above their top, or in a gap and 2.5% clear of them), and has at least 30% of its kinetic energy on the light atoms and their neighbours. The defect's other atoms may have modes of their own, which are given apart, and only where they were calculated and lie over 2% above the bands. The point group is that of the atoms within about 3 Å of the defect, to 0.05 Å. Modes that it makes degenerate are given as one, at their mean, since the cell's shape and its k-points can split them, and can lower the point group too. Wavenumbers are harmonic unless they're called anharmonic, and are for each element's commonest isotope. Whether a mode shows in infrared absorption or Raman scattering isn't calculated. A light atom's force constants and own wavenumbers are with every other atom held, along its three principal axes, and aren't lines of a spectrum. Its quartiles are those of the wavenumbers among which its kinetic energy along that axis is shared once all atoms move. Inside the host's bands these are rough, since they rest mostly on the perfect crystal's force constants, and are no sharp lines. A small v is a vacancy.", "notes": ["In r²SCAN an empty level lies only 0.20 eV above a filled one of the same spin, which can soften its modes too much.", "HSE06 has no value for a mode that may mix strongly with others in that method, or that it found unstable."], "structure_in_r²SCAN": {"shape": "One Mg lies on a 4-fold site of Si, with 4 N at 1.92 to 1.98 Å.", "point_group": "Cs", "atoms_Å": {"Mg#1": "0.000 0.000 0.000", "N#2": "0.886 -0.478 -1.638", "N#3": "0.879 -0.485 1.641", "N#4": "-0.273 1.938 0.001", "N#5": "-1.843 -0.711 0.003", "Si#6": "-0.022 0.051 2.919", "Si#7": "-1.887 -2.433 -0.003", "Si#8": "2.402 -1.134 1.492", "Si#9": "-3.138 0.424 0.004", "Si#10": "2.407 -1.132 -1.488", "Si#11": "-0.004 0.058 -2.924"}, "largest_force_left_eV/Å": 0.004}, "electrons_in_r²SCAN": {"net_spin_μB": 2, "moments_in_the_atoms'_spheres_μB": {"N#2": 0.1, "N#3": 0.09, "N#4": 0.21, "N#5": 0.49}, "least_gap_within_one_spin_at_the_k_point_eV": 0.2, "energies_of_other_net_spins_above_it_unrelaxed_eV": {"0 μB, with every electron paired (opposed spins weren't tried, and may lie lower)": 0.42, "4 μB": 5.53}}, "top_of_the_host's_phonon_bands_in_r²SCAN": "1121 cm⁻¹, from the force constants of a perfect cell of 168 sites. Those lack the long-range field of the longest longitudinal optical waves, which may lie higher, or in a gap. Without that field a gap among the optical bands can also close, and a mode in it then isn't listed.", "local_modes": [{"r²SCAN_wavenumber_cm⁻¹": 1170, "degeneracy": 1, "lies": "4% above the host's phonon bands, but so near them that the longest longitudinal optical waves, which the cell lacks, may reach it", "motion": "It's mostly a motion of other atoms, with under a tenth of its kinetic energy on Mg#1.", "shares_of_its_kinetic_energy": {"N#3": 0.46, "N#2": 0.31, "Si#6": 0.05, "Si#8": 0.05, "Si#11": 0.04, "Si#10": 0.03}, "moves_for_a_longest_of_1": {"N#2": "0.65 -0.32 0.38", "N#3": "0.80 -0.40 -0.46", "Si#6": "-0.13 0.09 0.19", "Si#8": "-0.21 0.08 0.05", "Si#10": "-0.18 0.05 -0.04", "Si#11": "-0.10 0.07 -0.15"}, "by_method_cm⁻¹": {"r²SCAN": 1170, "HSE06": 1207, "PBEsol": 1156, "RPBE": 1163, "r²SCAN in the larger cell": 1173}, "methods'_range_as_%_of_their_mean": 4.4}, {"r²SCAN_wavenumber_cm⁻¹": 1155, "degeneracy": 1, "lies": "3% above the host's phonon bands, but so near them that the longest longitudinal optical waves, which the cell lacks, may reach it", "motion": "It's mostly a motion of other atoms, with under a tenth of its kinetic energy on Mg#1.", "shares_of_its_kinetic_energy": {"N#2": 0.46, "N#3": 0.3, "Si#11": 0.07, "Si#6": 0.04, "Si#10": 0.04, "Si#8": 0.03}, "moves_for_a_longest_of_1": {"N#2": "0.80 -0.40 0.45", "N#3": "-0.65 0.33 0.36", "N#4": "0.00 0.00 0.14", "Si#6": "0.11 -0.09 -0.16", "Si#8": "0.16 -0.07 0.00", "Si#10": "-0.20 0.08 -0.01", "Si#11": "-0.14 0.10 -0.20"}, "by_method_cm⁻¹": {"r²SCAN": 1155, "HSE06": 1186, "PBEsol": 1142, "RPBE": 1149, "r²SCAN in the larger cell": 1158}, "methods'_range_as_%_of_their_mean": 3.8}, {"r²SCAN_wavenumber_cm⁻¹": 828, "degeneracy": 1, "lies": "in the gap between the host's phonon bands, from 735 to 854 cm⁻¹", "motion": "It's mostly a motion of other atoms, with under a tenth of its kinetic energy on Mg#1.", "shares_of_its_kinetic_energy": {"N#2": 0.52, "Si#11": 0.09, "Si#10": 0.08, "Mg#1": 0.07, "N#3": 0.04}, "moves_for_a_longest_of_1": {"Mg#1": "-0.17 0.10 0.19", "N#2": "0.47 -0.16 -0.87", "N#3": "0.13 -0.04 0.25", "N#4": "-0.01 -0.08 0.02", "N#5": "0.06 0.02 0.01", "Si#6": "0.02 -0.05 -0.10", "Si#8": "-0.08 0.05 0.00", "Si#10": "-0.27 0.07 0.07", "Si#11": "0.08 -0.10 0.27"}, "changes_of_bonds_with_those_moves": {"Mg#1–N#2": 1.26, "Mg#1–N#3": 0.23, "Mg#1–N#4": -0.2, "Mg#1–N#5": -0.19}, "isotopes_in_r²SCAN": [{"change": "²⁶Mg in place of ²⁴Mg at Mg#1", "wavenumber_cm⁻¹": 827, "shift_cm⁻¹": -1.6}, {"change": "¹⁵N in place of ¹⁴N at N#2", "wavenumber_cm⁻¹": 812, "shift_cm⁻¹": -16.3}], "by_method_cm⁻¹": {"r²SCAN": 828, "PBEsol": 821, "RPBE": 829, "r²SCAN in the larger cell": 835}, "methods'_range_as_%_of_their_mean": 1.1}, {"r²SCAN_wavenumber_cm⁻¹": 826, "degeneracy": 1, "lies": "in the gap between the host's phonon bands, from 735 to 854 cm⁻¹", "motion": "It's mostly a motion of other atoms, with under a tenth of its kinetic energy on Mg#1.", "shares_of_its_kinetic_energy": {"N#4": 0.55, "Mg#1": 0.06}, "moves_for_a_longest_of_1": {"Mg#1": "0.06 -0.23 0.07", "N#2": "0.06 -0.01 -0.10", "N#3": "-0.08 0.03 -0.14", "N#4": "-0.07 1.00 0.01", "N#5": "-0.07 0.00 0.00", "Si#8": "0.04 0.01 0.05"}, "changes_of_bonds_with_those_moves": {"Mg#1–N#3": -0.3, "Mg#1–N#4": 1.23}, "isotopes_in_r²SCAN": [{"change": "²⁶Mg in place of ²⁴Mg at Mg#1", "wavenumber_cm⁻¹": 824, "shift_cm⁻¹": -1.9}, {"change": "¹⁵N in place of ¹⁴N at N#4", "wavenumber_cm⁻¹": 810, "shift_cm⁻¹": -16.6}]}, {"r²SCAN_wavenumber_cm⁻¹": 823, "degeneracy": 1, "lies": "in the gap between the host's phonon bands, from 735 to 854 cm⁻¹", "motion": "It's mostly a motion of other atoms, with under a tenth of its kinetic energy on Mg#1.", "shares_of_its_kinetic_energy": {"N#3": 0.48, "Mg#1": 0.1, "Si#6": 0.08, "Si#8": 0.08, "N#2": 0.03}, "moves_for_a_longest_of_1": {"Mg#1": "-0.08 0.01 -0.34", "N#2": "-0.11 0.04 0.22", "N#3": "0.46 -0.17 0.87", "N#4": "-0.02 0.19 -0.01", "Si#6": "0.09 -0.09 -0.26", "Si#8": "-0.27 0.07 -0.07", "Si#10": "0.05 0.00 -0.03", "Si#11": "-0.05 -0.02 -0.03"}, "changes_of_bonds_with_those_moves": {"Mg#1–N#2": -0.49, "Mg#1–N#3": 1.32, "Mg#1–N#4": 0.17}, "isotopes_in_r²SCAN": [{"change": "²⁶Mg in place of ²⁴Mg at Mg#1", "wavenumber_cm⁻¹": 820, "shift_cm⁻¹": -3.5}, {"change": "¹⁵N in place of ¹⁴N at N#3", "wavenumber_cm⁻¹": 808, "shift_cm⁻¹": -15.0}]}, {"r²SCAN_wavenumber_cm⁻¹": 768, "degeneracy": 1, "lies": "in the gap between the host's phonon bands, from 735 to 854 cm⁻¹, but so near them that the longest longitudinal optical waves, which the cell lacks, may reach it", "motion": "It's mostly a motion of other atoms, with under a tenth of its kinetic energy on Mg#1.", "shares_of_its_kinetic_energy": {"N#5": 0.67, "Si#7": 0.1, "Si#9": 0.08, "Mg#1": 0.06}, "moves_for_a_longest_of_1": {"Mg#1": "0.22 0.09 0.00", "N#2": "0.02 0.02 -0.04", "N#4": "0.03 -0.06 0.00", "N#5": "-0.90 -0.44 0.00", "Si#7": "0.11 0.25 0.00", "Si#9": "0.25 -0.03 0.00"}, "changes_of_bonds_with_those_moves": {"Mg#1–N#4": -0.12, "Mg#1–N#5": 1.23}, "isotopes_in_r²SCAN": [{"change": "²⁶Mg in place of ²⁴Mg at Mg#1", "wavenumber_cm⁻¹": 766, "shift_cm⁻¹": -1.9}, {"change": "¹⁵N in place of ¹⁴N at N#5", "no_value": "It then mixes with other modes, or no longer counts as local."}]}], "light_atoms_in_r²SCAN": [{"atom": "Mg#1", "neighbours_Å": {"N#2": 1.922, "N#3": 1.924, "N#4": 1.957, "N#5": 1.976}, "principal_axes": [{"axis": "-0.01 -0.01 1.00", "force_constant_eV/Å²": 21.0, "own_wavenumber_cm⁻¹": 488, "quartiles_cm⁻¹": [280, 410, 560]}, {"axis": "0.92 -0.40 0.01", "force_constant_eV/Å²": 16.6, "own_wavenumber_cm⁻¹": 434, "quartiles_cm⁻¹": [250, 350, 460]}, {"axis": "0.40 0.92 0.01", "force_constant_eV/Å²": 12.9, "own_wavenumber_cm⁻¹": 383, "quartiles_cm⁻¹": [220, 310, 420]}]}], "bonds_by_method_Å": {"mean from Mg#1 to N#2, N#3, N#4 and N#5": {"r²SCAN": 1.945, "HSE06": 1.954, "PBEsol": 1.942, "RPBE": 1.941, "r²SCAN in the larger cell": 1.946}}, "host_crystal": {"primitive_cell_Å": ["0.0000 0.0000 -2.9061", "3.8027 -6.5865 0.0000", "-7.6055 0.0000 0.0000"], "supercell_matrices": {"84 sites": [[2, 1, 0], [2, -1, -1], [-2, 0, -1]]}}, "run_times": ["r²SCAN relaxation, force constants and local modes, in VASP, in the small cell (84 atoms): 6,260 s on 16 vCPUs (AMD EPYC).", "HSE06 relaxation and displacements, in VASP, in the small cell (84 atoms): 2,102 s on 32 vCPUs (Intel Xeon).", "PBEsol relaxation and displacements, in VASP, in the small cell (84 atoms): 566 s on 16 vCPUs (AMD EPYC).", "RPBE relaxation and displacements, in VASP, in the small cell (84 atoms): 701 s on 16 vCPUs (AMD EPYC).", "r²SCAN relaxation and displacements, in VASP, in the main cell (168 atoms): 2,229 s on 32 vCPUs (Intel Xeon).", "r²SCAN single point at another spin, in VASP, in the small cell, 2 runs (84 atoms): 122 to 129 s each on 16 vCPUs (AMD EPYC)."]}